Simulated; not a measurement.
{"material": "I4/mmm Rb₂HgO₂(001) on P-3m1 La₂O₃(0001)", "family": "junctions of semiconductors and insulators", "design": {"substrate": "La2O3", "film": "Rb2HgO2", "fit": 1}, "method": "One abrupt interface between two stoichiometric slabs in vacuum, at 0 K, with the film strained to the substrate. Indices are on the axes of each space group's standard setting. Each crystal was relaxed beforehand in r²SCAN+rVV10 in VASP. The learned potential PET-MAD ranked its faces and endings, and with D3 chose the arrangement, and but for magnetic metals and some other magnets set the film's thinning and inner displacements and each slab's far face, which DFT holds as they are. r²SCAN+rVV10 in our DFT code (PAW, 480 eV, dipole correction) relaxed up to 6 Å on each side of the interface, and the same atoms of each slab alone, for up to three pairs of endings. The values are those of the pair with the highest work of separation less the cost of its two cuts, which is the potential's less what the bare slabs gain in DFT. Band edges are those of the unstrained bulk crystals in HSE06, plus any spin–orbit shift from r²SCAN in VASP, lined up by the atoms' potentials in each slab's middle, and followed to the interface along any field there.", "check_against_measurements": {"summary": "The valence offsets were compared with published measurements on 103 pairs, whatever face was measured, and the conduction offsets on 40, many of them derived from measured gaps. They were 0.91 and 0.93 eV off (root mean square). Half of the valence offsets were within 0.38 eV, but 19 missed by over 1 eV, and the worst by 3.9 eV. Sorted afterwards, those with a face that is said to be made neutral by a partly filled plane, or with a warning of a field, did no better than predicting no change, and those with a gap of over 6 eV were about 1.2 eV off. The work and the dipole are unchecked. About a fifth of the library was added after this comparison: most of its magnets, ordered alloys and semimetals, every crystal of over 24 atoms, and those with Pr, Nd or a noble gas.", "properties": {"valence offset": {"bar": "missed, with a mean error in a change of 0.92 eV, against a bar of 0.35 and 1.76 for predicting no change", "least_change_taken_as_resolved": "0.95 eV"}, "conduction offset": {"bar": "missed, with a mean error in a change of 0.70 eV, against a bar of 0.35 and 1.42 for predicting no change", "least_change_taken_as_resolved": "0.95 eV"}}}, "known_limit": "Our DFT code often warns that a k-mesh, which is shifted off Γ, lacks the crystal's symmetry. For 107 bulk crystals with that warning, the HSE06 gaps were within 0.1 eV of VASP's. Its effect on the slabs is untested.", "warnings": ["Nothing tests how far the two crystals would react in time, or whether this interface could be grown. Other faces, endings or oxygen contents can give very different values."], "substrate": {"formula": "La2O3", "space_group": "P-3m1", "lattice_lengths_A": [3.924, 3.924, 6.077], "face": "(0001)", "cells_in_the_ending": 1, "outer_planes_before_relaxing": "O, La at 0.7 Å, O at 2.1 Å", "on_the_relaxed_bare_face": "each element's outermost atom lies at a depth of 0.0 Å for O and 0.6 Å for La", "hse06_gap_eV": 5.27, "r2scan_rvv10_gap_without_spin_orbit_coupling_eV": 4.18, "spin_orbit_coupling_included": true, "bare_ionisation_energy_eV": 6.37, "bare_electron_affinity_eV": 1.09}, "film": {"formula": "Rb2HgO2", "space_group": "I4/mmm", "lattice_lengths_A": [4.087, 4.087, 14.263], "face": "(001)", "cells_in_the_ending": 1, "outer_planes_before_relaxing": "Rb, O at 0.4 Å, Hg at 2.4 Å", "on_the_relaxed_bare_face": "each element's outermost atom lies at a depth of 0.0 Å for Rb, 0.5 Å for O and 2.5 Å for Hg", "note": "The lattice lengths are the unstrained crystal's, and the bare levels the strained film's.", "hse06_gap_eV": 3.39, "r2scan_rvv10_gap_without_spin_orbit_coupling_eV": 2.46, "spin_orbit_coupling_included": true, "bare_ionisation_energy_eV": 3.43, "bare_electron_affinity_eV": 0.04}, "fit": "5 cells of Rb₂HgO₂(001) on 6 of La₂O₃(0001), with [010] along [11-20], in 80.0 Å² and 165 atoms; the film is strained by −0.2% and −4.0% in the plane and +1.3% along its normal", "values": {"valence_offset_eV": 2.27, "conduction_offset_eV": 0.39, "work_of_separation_J_per_m2": 0.25, "shortest_distance_across_A": 3.02, "interface_dipole_eV": -0.67, "alignment": "staggered (type II), with the lower conduction edge in La₂O₃ and the higher valence edge in Rb₂HgO₂"}, "standard_errors": {}, "definitions": {"valence_offset_eV": "The film's valence edge less the substrate's.", "conduction_offset_eV": "The film's conduction edge less the substrate's.", "work_of_separation_J_per_m2": "The energy to part the interface into two relaxed slabs, with the film still strained.", "shortest_distance_across_A": "The shortest distance between an atom of the substrate and one of the film.", "interface_dipole_eV": "How far joining raises the film's levels against the substrate's, from where a common vacuum level puts them."}, "search": ["the learned potential PET-MAD, with D3's dispersion, relaxed 32 placings, and has a work of separation of 0.34 J/m² for this one", "La₂O₃ ends, before relaxing and in one cell of its face, in O, La at 0.7 Å, O at 2.1 Å", "Rb₂HgO₂ ends, before relaxing and in one cell of its face, in Rb, O at 0.4 Å, Hg at 2.4 Å"], "other_endings": [], "bonding": "shortest distance across 3.02 Å (Rb–O, the film's atom first); contacts within 1.17 times their covalent radii and 0.7 Å of both atoms' shortest: Rb–O 5.0 per nm² at 3.02–3.25 Å, Rb–La 3.7 per nm² at 3.72–3.78 Å", "structure": {"cell_A": [[3.924, 0.0, 0.0], [0.0, 20.39, 0.0], [0.0, 0.0, 51.84]], "symbols": "O La O La O O La O La O O La O La O O La O La O O La O La O O La O La O O La O La O O La O La O O La O La O O La O La O O La O La O O La O La O O La O La O O La O La O O La O La O O La O La O O La O La O O La O La O Rb O Hg O Rb Rb O Hg O Rb Rb O Hg O Rb Rb O Hg O Rb Rb O Hg O Rb Rb O Hg O Rb Rb O Hg O Rb Rb O Hg O Rb Rb O Hg O Rb Rb O Hg O Rb Rb O Hg O Rb Rb O Hg O Rb Rb O Hg O Rb Rb O Hg O Rb Rb O Hg O Rb", "substrate_atoms": 90, "positions_from_the_learned_potential_A": [[3.92, 2.26, 6.53], [1.96, 1.13, 7.16], [0.0, 0.01, 8.69], [3.92, 2.26, 10.19], [1.96, 1.13, 10.86], [-0.0, 2.27, 12.62], [1.96, 1.13, 13.28], [0.0, 0.0, 14.77], [-0.0, 2.27, 16.26], [1.96, 1.13, 16.92], [3.92, 2.27, 18.7], [1.96, 1.13, 19.33], [0.04, 0.0, 20.85], [0.03, 2.27, 22.28], [2.0, 1.16, 22.98], [1.96, 5.66, 6.53], [3.92, 4.53, 7.16], [1.96, 3.4, 8.69], [1.96, 5.66, 10.19], [0.0, 4.53, 10.86], [1.96, 5.66, 12.62], [3.92, 4.53, 13.28], [1.96, 3.4, 14.77], [1.96, 5.66, 16.26], [3.92, 4.53, 16.92], [1.97, 5.67, 18.69], [3.92, 4.54, 19.34], [1.93, 3.42, 20.84], [1.91, 5.62, 22.35], [3.88, 4.5, 23.0], [3.92, 9.06, 6.53], [1.96, 7.92, 7.16], [0.0, 6.8, 8.69], [3.92, 9.06, 10.19], [1.96, 7.93, 10.86], [-0.0, 9.06, 12.62], [1.96, 7.93, 13.28], [-0.0, 6.8, 14.77], [-0.0, 9.06, 16.26], [1.96, 7.93, 16.92], [3.92, 9.07, 18.71], [1.96, 7.93, 19.36], [0.06, 6.79, 20.87], [0.06, 9.03, 22.4], [2.02, 7.88, 23.04], [1.96, 12.46, 6.53], [3.92, 11.32, 7.16], [1.96, 10.2, 8.69], [1.96, 12.46, 10.19], [0.0, 11.33, 10.86], [1.96, 12.46, 12.62], [-0.0, 11.33, 13.28], [1.96, 10.2, 14.77], [1.96, 12.46, 16.26], [-0.0, 11.33, 16.92], [1.96, 12.46, 18.72], [3.92, 11.32, 19.37], [1.92, 10.18, 20.9], [1.9, 12.47, 22.41], [3.88, 11.3, 23.07], [3.92, 15.86, 6.53], [1.96, 14.72, 7.16], [0.0, 13.6, 8.69], [3.92, 15.86, 10.19], [1.96, 14.73, 10.86], [-0.0, 15.86, 12.62], [1.96, 14.73, 13.28], [-0.0, 13.59, 14.77], [-0.0, 15.86, 16.26], [1.96, 14.73, 16.92], [3.92, 15.85, 18.71], [1.96, 14.72, 19.37], [0.05, 13.6, 20.92], [0.06, 15.9, 22.4], [2.0, 14.75, 23.08], [1.96, 19.25, 6.53], [3.92, 18.12, 7.16], [1.96, 17.0, 8.69], [1.96, 19.26, 10.19], [0.0, 18.13, 10.86], [1.96, 19.26, 12.62], [3.92, 18.12, 13.28], [1.96, 16.99, 14.77], [1.96, 19.26, 16.26], [3.92, 18.12, 16.92], [1.96, 19.25, 18.7], [3.92, 18.12, 19.35], [1.91, 17.0, 20.9], [1.91, 19.29, 22.33], [3.89, 18.18, 23.04], [2.93, 6.59, 45.31], [0.97, 8.63, 44.77], [0.96, 8.63, 42.8], [0.96, 4.55, 40.83], [2.92, 6.59, 40.38], [0.96, 8.63, 38.03], [2.92, 6.59, 37.58], [2.92, 6.59, 35.59], [2.92, 6.59, 33.61], [0.96, 8.63, 33.15], [2.92, 6.59, 30.81], [0.96, 8.63, 30.36], [0.95, 8.64, 28.39], [1.01, 4.57, 26.44], [2.95, 6.61, 25.89], [2.93, 2.52, 45.31], [0.97, 4.56, 44.77], [0.96, 4.55, 42.8], [0.96, 0.47, 40.83], [2.92, 2.51, 40.38], [0.96, 4.55, 38.03], [2.92, 2.51, 37.58], [2.92, 2.51, 35.59], [2.92, 2.51, 33.61], [0.96, 4.55, 33.15], [2.92, 2.51, 30.81], [0.96, 4.55, 30.37], [0.99, 4.57, 28.39], [0.98, 0.49, 26.44], [2.9, 2.53, 25.87], [2.93, 18.83, 45.31], [0.97, 0.48, 44.77], [0.96, 0.47, 42.8], [0.96, 16.78, 40.83], [2.92, 18.82, 40.38], [0.96, 0.47, 38.03], [2.92, 18.82, 37.58], [2.92, 18.82, 35.59], [2.92, 18.82, 33.61], [0.96, 0.47, 33.15], [2.92, 18.82, 30.81], [0.96, 0.47, 30.37], [0.97, 0.48, 28.4], [0.98, 16.78, 26.43], [2.99, 18.81, 25.92], [2.93, 14.75, 45.31], [0.97, 16.79, 44.77], [0.96, 16.79, 42.8], [0.96, 12.7, 40.83], [2.92, 14.74, 40.38], [0.96, 16.78, 38.03], [2.92, 14.74, 37.58], [2.92, 14.74, 35.59], [2.92, 14.74, 33.61], [0.96, 16.78, 33.15], [2.92, 14.74, 30.81], [0.95, 16.78, 30.36], [0.96, 16.77, 28.39], [1.0, 12.7, 26.43], [2.91, 14.73, 25.94], [2.93, 10.67, 45.31], [0.97, 12.71, 44.77], [0.96, 12.71, 42.8], [0.96, 8.63, 40.83], [2.92, 10.67, 40.38], [0.96, 12.7, 38.03], [2.92, 10.66, 37.58], [2.92, 10.67, 35.59], [2.92, 10.67, 33.61], [0.96, 12.7, 33.15], [2.92, 10.67, 30.81], [0.96, 12.7, 30.36], [0.98, 12.7, 28.39], [0.95, 8.64, 26.43], [2.95, 10.68, 25.9]], "relaxed_positions_A": [[3.92, 2.26, 6.53], [1.96, 1.13, 7.16], [0.0, 0.01, 8.69], [3.92, 2.26, 10.19], [1.96, 1.13, 10.86], [0.0, 2.27, 12.62], [1.96, 1.13, 13.28], [0.0, 0.0, 14.77], [0.0, 2.27, 16.26], [1.96, 1.13, 16.92], [3.92, 2.27, 18.7], [1.96, 1.13, 19.34], [0.02, -0.0, 20.81], [0.03, 2.26, 22.26], [2.0, 1.17, 22.88], [1.96, 5.66, 6.53], [3.92, 4.53, 7.16], [1.96, 3.4, 8.69], [1.96, 5.66, 10.19], [0.0, 4.53, 10.86], [1.96, 5.66, 12.62], [3.92, 4.53, 13.28], [1.96, 3.4, 14.77], [1.96, 5.66, 16.26], [3.92, 4.53, 16.92], [1.96, 5.67, 18.7], [3.92, 4.54, 19.35], [1.94, 3.41, 20.8], [1.92, 5.62, 22.3], [3.88, 4.5, 22.9], [3.92, 9.06, 6.53], [1.96, 7.92, 7.16], [0.0, 6.8, 8.69], [3.92, 9.06, 10.19], [1.96, 7.93, 10.86], [0.0, 9.06, 12.62], [1.96, 7.93, 13.28], [0.0, 6.8, 14.77], [0.0, 9.06, 16.26], [1.96, 7.93, 16.92], [3.92, 9.07, 18.71], [1.96, 7.94, 19.37], [0.04, 6.8, 20.83], [0.06, 9.02, 22.39], [2.02, 7.87, 22.96], [1.96, 12.46, 6.53], [3.92, 11.32, 7.16], [1.96, 10.2, 8.69], [1.96, 12.46, 10.19], [0.0, 11.33, 10.86], [1.96, 12.46, 12.62], [0.0, 11.33, 13.28], [1.96, 10.2, 14.77], [1.96, 12.46, 16.26], [0.0, 11.33, 16.92], [1.96, 12.46, 18.72], [3.92, 11.32, 19.39], [1.92, 10.18, 20.87], [1.9, 12.47, 22.43], [3.87, 11.3, 22.99], [3.92, 15.86, 6.53], [1.96, 14.72, 7.16], [0.0, 13.6, 8.69], [3.92, 15.86, 10.19], [1.96, 14.73, 10.86], [0.0, 15.86, 12.62], [1.96, 14.73, 13.28], [0.0, 13.59, 14.77], [0.0, 15.86, 16.26], [1.96, 14.73, 16.92], [3.92, 15.85, 18.72], [1.96, 14.71, 19.39], [0.04, 13.59, 20.89], [0.05, 15.9, 22.38], [2.0, 14.75, 22.99], [1.96, 19.25, 6.53], [3.92, 18.12, 7.16], [1.96, 17.0, 8.69], [1.96, 19.26, 10.19], [0.0, 18.13, 10.86], [1.96, 19.26, 12.62], [3.92, 18.12, 13.28], [1.96, 16.99, 14.77], [1.96, 19.26, 16.26], [3.92, 18.12, 16.92], [1.96, 19.25, 18.7], [3.92, 18.12, 19.36], [1.93, 17.0, 20.87], [1.92, 19.29, 22.3], [3.88, 18.18, 22.95], [2.94, 6.6, 45.14], [0.98, 8.64, 44.59], [0.97, 8.63, 42.62], [0.97, 4.55, 40.66], [2.93, 6.59, 40.2], [0.97, 8.63, 37.85], [2.93, 6.59, 37.4], [2.93, 6.59, 35.42], [2.93, 6.59, 33.43], [0.97, 8.63, 32.98], [2.93, 6.59, 30.63], [0.97, 8.64, 30.16], [0.96, 8.64, 28.2], [0.99, 4.58, 26.25], [2.95, 6.62, 25.81], [2.94, 2.52, 45.14], [0.98, 4.56, 44.59], [0.97, 4.56, 42.62], [0.97, 0.47, 40.66], [2.93, 2.51, 40.2], [0.97, 4.55, 37.85], [2.93, 2.51, 37.4], [2.93, 2.51, 35.42], [2.93, 2.51, 33.43], [0.97, 4.55, 32.98], [2.93, 2.51, 30.63], [0.97, 4.56, 30.19], [0.99, 4.57, 28.22], [0.97, 0.48, 26.26], [2.89, 2.53, 25.81], [2.94, 18.83, 45.14], [0.98, 0.48, 44.59], [0.97, 0.48, 42.62], [0.97, 16.79, 40.66], [2.93, 18.83, 40.2], [0.97, 0.47, 37.85], [2.93, 18.83, 37.4], [2.93, 18.83, 35.42], [2.93, 18.83, 33.43], [0.97, 0.47, 32.98], [2.93, 18.83, 30.63], [0.97, 0.47, 30.19], [0.97, 0.47, 28.22], [0.98, 16.77, 26.24], [2.99, 18.81, 25.86], [2.94, 14.75, 45.14], [0.98, 16.79, 44.59], [0.97, 16.79, 42.62], [0.97, 12.71, 40.66], [2.93, 14.75, 40.2], [0.97, 16.79, 37.85], [2.93, 14.75, 37.4], [2.93, 14.75, 35.42], [2.93, 14.75, 33.43], [0.97, 16.79, 32.98], [2.93, 14.75, 30.63], [0.97, 16.78, 30.18], [0.97, 16.77, 28.21], [0.99, 12.7, 26.21], [2.91, 14.73, 25.87], [2.94, 10.68, 45.14], [0.98, 12.72, 44.59], [0.97, 12.71, 42.62], [0.97, 8.63, 40.66], [2.93, 10.67, 40.2], [0.97, 12.71, 37.85], [2.93, 10.67, 37.4], [2.93, 10.67, 35.42], [2.93, 10.67, 33.43], [0.97, 12.71, 32.98], [2.93, 10.67, 30.63], [0.97, 12.71, 30.15], [0.99, 12.7, 28.18], [0.95, 8.64, 26.23], [2.95, 10.67, 25.84]], "largest_force_eV_per_A": 0.076}, "run_times": ["structure search with the learned potential PET-MAD and D3 (165 atoms): 256 s on 16 vCPUs (AMD EPYC).", "r²SCAN+rVV10 potentials and edges of a bulk crystal in our DFT code, 2 runs (5 atoms): 5 to 6 s each on 16 vCPUs (AMD EPYC).", "HSE06 band edges of a bulk crystal in our DFT code, 2 runs (5 atoms): 7 to 8 s each on 16 vCPUs (AMD EPYC).", "r²SCAN+rVV10 relaxation of a slab in our DFT code, 3 runs (75 to 165 atoms): 119 to 1,750 s each on 16 vCPUs (AMD EPYC, Intel Xeon).", "r²SCAN+rVV10 single point of a slab in our DFT code, 3 runs (75 to 165 atoms): 58 to 357 s each on 16 vCPUs (AMD EPYC, Intel Xeon)."]}